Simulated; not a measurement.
{"series": "Pairs of Hf on a site of Al with a defect on a site of Al in α-Al2O3, at the charge 0", "what_changes": "the partner", "about": "These values are gathered from the members' own records, and the series may have further members that aren't given here. A pair of members is compared in the methods that have both. The methods disagree on it if two put it in opposite orders, each by more than any stated margin, and it's otherwise too close to tell if one is within that margin. Signs are counted likewise. A percentage is null where the mean size is within the margin. Agreement between methods doesn't show that they're right.", "quantities": [{"quantity": "the relaxation volume, in Å³", "methods_and_checks": ["Plane-wave PAW DFT, from supercells' stresses, with each method on its own lattice. Against measurements, and as a share of their mean size, HSE06 missed the volumes of 12 dopants in Si, Ge, GaAs and diamond by 20% on average, the pressure shifts of 16 levels in Si, Ge, GaAs and InP by 19%, and the traceless dipoles of 6 defects in Si and diamond by 26%, with every clear sign right. Most of those levels' shifts are largely the band's own. No other host was checked, and so no oxide or nitride."], "members": [{"member": "Ca on a site of Al", "HSE06": 22.2, "DD-r²SCAN": 22.1, "r²SCAN": 22.1}, {"member": "Ge on a site of Al", "HSE06": 19.8, "DD-r²SCAN": 19.4, "r²SCAN": 19.7}, {"member": "Hf on a site of Al", "HSE06": 23.3, "DD-r²SCAN": 23.3, "r²SCAN": 23.2}, {"member": "La on a site of Al", "HSE06": 30.2, "DD-r²SCAN": 30.2, "r²SCAN": 30.4}, {"member": "Mg on a site of Al", "HSE06": 14.2, "DD-r²SCAN": 14.0, "r²SCAN": 14.0, "HSEsol": 13.7}, {"member": "Si on a site of Al", "HSE06": 16.6, "DD-r²SCAN": 16.5, "r²SCAN": 16.6}, {"member": "Y on a site of Al", "HSE06": 25.1, "DD-r²SCAN": 25.1, "r²SCAN": 25.2}, {"member": "Zn on a site of Al", "HSE06": 15.7, "DD-r²SCAN": 15.4, "r²SCAN": 15.4}, {"member": "Zr on a site of Al", "HSE06": 22.5, "DD-r²SCAN": 22.6, "r²SCAN": 22.6}, {"member": "a vacancy of Al", "HSE06": 13.0, "DD-r²SCAN": 12.8, "r²SCAN": 12.2}], "agreement": {"margin": 0.7, "all methods": {"on_each_member's_sign": {"agree": 10, "disagree": 0}, "on_each_pair's_order": {"agree": 43, "disagree": 0, "too_close_to_tell": 2}}, "DD-r²SCAN against HSE06": {"on_each_member's_sign": {"agree": 10, "disagree": 0}, "on_each_pair's_order": {"agree": 43, "disagree": 0, "too_close_to_tell": 2}, "mean_difference": -0.12, "mean_absolute_difference_as_percent_of_the_mean_size": 0.7, "mean_absolute_difference_in_changes_between_members_as_percent_of_their_mean_size": 2.8}, "r²SCAN against HSE06": {"on_each_member's_sign": {"agree": 10, "disagree": 0}, "on_each_pair's_order": {"agree": 43, "disagree": 0, "too_close_to_tell": 2}, "mean_difference": -0.12, "mean_absolute_difference_as_percent_of_the_mean_size": 1.0, "mean_absolute_difference_in_changes_between_members_as_percent_of_their_mean_size": 4.7}}}]}